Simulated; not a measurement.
{"formula": "Au4Ga3Sn", "space_group": "Pmm2", "property": "orbital make-up of the electronic states", "method": {"name": "r²SCAN, with Löwdin's projections of the states", "program": "our DFT code", "known_error": "In our tests on 61 crystals, our DFT code and VASP agreed within 0.05 eV on a centre and 1 point on a share nine times in ten, but another choice of orbitals often changes a share by 10 to 60% of itself, and typically moves a centre by 0.1 eV, or by 0.3 for an early metal's d and 0.7 for a metal's p."}, "notes": ["Our DFT code projects the states on free atoms' orbitals, made orthogonal by Löwdin's method, and our own script averages over energy, so counts and shares are approximate.", "A shell's centre is the mean energy of the middle 80% of its filled states, over all its element's atoms, and its marks are the means around their 10% and 90% points. Its count includes its share of the bonds, so a formally empty shell has one too.", "Energies are from the Fermi level, and states are counted down to −12 eV, or −17 for Ga 4s, Ga 4p, Sn 5s and Sn 5p. A shell may have gaps between its marks, so its centre is a mean and needn't be a level. Weight in a distant band can pull a mark far out, and the centre too.", "Densities of states are of both spins, and are converged to about 5%, except beside narrow peaks and in dips. Those at the Fermi level are averaged over about 0.1 eV, so beside a steep edge they take in its tail.", "The rest of the states lies in shells that aren't named, such as most elements' outer s, or in no orbital, as between the atoms. Most metals' empty p shells aren't projected on, so their neighbours' counts and shares take in part of that weight.", "These states are calculated without spin–orbit coupling, which would split Au 5d and Sn 5p."], "caution": "The crystal's structure or ground state is in some doubt; see the notes after the results.", "structure": {"cell": {"a": 3.563, "b": 4.031, "c": 10.577}, "sites": [["Au", "1a", 0, 0, 0], ["Au", "1b", 0, 0.5, 0.1999], ["Au", "1c", 0.5, 0, 0.4852], ["Au", "1d", 0.5, 0.5, 0.6767], ["Ga", "1a", 0, 0, 0.7276], ["Ga", "1b", 0, 0.5, 0.4454], ["Ga", "1c", 0.5, 0, 0.2398], ["Sn", "1d", 0.5, 0.5, 0.9343]], "relaxed_in": "r²SCAN", "starting_structure": "a guess, made by putting other elements into another crystal's structure, and relaxing or resizing it with learned potentials"}, "values": {"filled_shells": {"Au 5d": {"electrons_per_atom": 9.6, "centre_eV": -5.19, "lower_mark_eV": -6.6, "upper_mark_eV": -3.7}, "Ga 4s": {"electrons_per_atom": 1.5, "centre_eV": -5.91, "lower_mark_eV": -9.2, "upper_mark_eV": -1.2}, "Ga 4p": {"electrons_per_atom": 2.0, "centre_eV": -4.1, "lower_mark_eV": -8.3, "upper_mark_eV": -0.7}, "Sn 5s": {"electrons_per_atom": 1.6, "centre_eV": -7.28, "lower_mark_eV": -10.4, "upper_mark_eV": -1.7}, "Sn 5p": {"electrons_per_atom": 2.5, "centre_eV": -4.13, "lower_mark_eV": -8.0, "upper_mark_eV": -0.7}}, "states_at_the_fermi_level_per_eV_per_atom": 0.28, "mean_states_per_eV_per_atom_in_ranges_from_the_fermi_level": {"−1.5 to 0 eV": 0.3, "−0.3 to 0 eV": 0.27, "0 to 0.3 eV": 0.29, "0 to 1.5 eV": 0.36}, "shares_at_the_fermi_level_percent": {"Ga 4p": 42, "Sn 5p": 16, "Au 5d": 13, "Ga 4s": 12, "Sn 5s": 4, "the rest": 14}, "states_at_the_fermi_level_per_eV_per_atom_of_its_element": {"Au 5d": 0.073, "Ga 4s": 0.091, "Ga 4p": 0.31, "Sn 5s": 0.084, "Sn 5p": 0.35}}, "ground_state": {"method": "r²SCAN", "program": "our DFT code", "energy_above_hull_meV_per_atom": 78, "magnetic_order": "none"}, "repeats": [{"of": "the analysis of the shells", "report": ["Our own script projected VASP's r²SCAN states of our DFT code's structure on free atoms' orbitals, made orthogonal by Löwdin's method, so counts and shares are approximate.", "Filled states per atom, of the shells that this analysis covers, with their centre, and in brackets their mean energies around the 10% and the 90% mark: Au 5d, 9.6 electrons at −5.21 eV (−6.64 to −3.70); Ga 4s, 1.5 electrons at −5.88 eV (−9.17 to −1.20); Ga 4p, 2.0 electrons at −4.11 eV (−8.37 to −0.68); Sn 5s, 1.6 electrons at −7.22 eV (−10.41 to −1.66); Sn 5p, 2.5 electrons at −4.13 eV (−8.00 to −0.72).", "Energies are from the Fermi level, and states are counted down to −12 eV, or −17 for Ga 4s, Ga 4p, Sn 5s and Sn 5p. A shell may have gaps between its marks, and a little weight in a distant band can pull either one far out."]}, {"of": "the analysis of the Fermi level", "report": ["Our own script projected VASP's r²SCAN states of our DFT code's structure on free atoms' orbitals, made orthogonal by Löwdin's method, so counts and shares are approximate.", "States at the Fermi level, per eV and per atom of each element: Au 5d 0.070, Ga 4s 0.090, Ga 4p 0.314, Sn 5s 0.085 and Sn 5p 0.348. So the states there are 13% Au 5d, 12% Ga 4s, 42% Ga 4p, 4% Sn 5s, 16% Sn 5p and 13% in other orbitals.", "All the states, of both spins, per eV and atom: 0.278 at the Fermi level. Below it they average 0.272 over 0.3 eV and 0.302 over 1.5 eV, and above it 0.293 and 0.357.", "Within 1.5 eV of the Fermi level, and averaged over about 0.1 eV, that density is highest (0.39) at +0.70 eV. It is lowest (0.26) at −0.30 eV."]}], "notes_on_the_results": {"notes": ["Within 1.5 eV of the Fermi level the density of states, per eV and atom and averaged over about 0.1 eV, is highest (0.39) at +0.70 eV. Within 1.5 eV of the Fermi level it is lowest (0.26) at −0.35 eV.", "The remaining notes are on the crystal's structure and ground state.", "The crystal's relaxation moved far from the starting structure."]}, "run_times": {"this_property": ["Our DFT code, r²SCAN single point with density of states (8 atoms, 360 k-points, 2,016-point k-mesh for the density of states): 33 s on 16 vCPUs (AMD EPYC)."]}}